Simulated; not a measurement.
{"property": "how strain changes a point defect's energies", "host": "orthorhombic Si2N2O", "formula": "Si2N2O", "defect": "C on a site of N paired with P on a site of Si", "symbol": "C_N–P_Si", "method": "Plane-wave PAW DFT, in a supercell of 160 sites with one k-point away from Γ, Gaussian smearing of 0.01 eV and no symmetry, at 0 K and without vibrations, dispersion or spin–orbit coupling. Each charge starts from its own lowest site, structure and spin, which a search of many sites, rebonded shapes and random moves had found in r²SCAN and HSE06, without strain and with an older build. HSE06 relaxed the atoms to 0.005 eV/Å without strain, and to 0.01 at each strain of the series. DD-r²SCAN and r²SCAN each moved the atoms again, without strain. Each method has its own lattice and elastic constants, and its cutoff's middle is 510 eV in HSE06, 570 eV in DD-r²SCAN and 570 eV in r²SCAN. DD-r²SCAN is a dielectric-dependent global hybrid on r²SCAN, whose 31.1% of exact exchange is the inverse of r²SCAN's optical permittivity. Each relaxed cell was searched for lower electronic states, with an open shell's net spin held. A strained one starts from the unstrained structure and magnetic order, so another form may come lower under strain. Dipoles come from the stress less the perfect supercell's, averaged over the defect's own symmetry. Charged formation energies have Kumagai and Oba's correction, with r²SCAN's static permittivity and its slope in the strain. Their dipoles take the band edge's own slope, in place of the program's estimated offset.", "known_error": "Against measurements, and as a share of their mean size, HSE06 missed the volumes of 12 dopants in Si, Ge, GaAs and diamond by 20% on average, the pressure shifts of 16 levels in Si, Ge, GaAs and InP by 19%, and the traceless dipoles of 6 defects in Si and diamond by 26%, with every clear sign right. Most of those levels' shifts are largely the band's own. No other host was checked, and so no oxide or nitride.", "definitions": "Strain and stress are positive in tension. The conventional cell's a lies along x and its b in the plane of x and y, and tensors are listed as xx, yy, zz, yz, xz and xy. The elastic dipole is minus the formation energy's slope in the strain, with the atoms' chemical potentials fixed. The relaxation volume is that energy's slope in the pressure, where 1 Å³ is 6.24 meV/GPa. It's the crystal's change of volume at a fixed number of sites. An atom's listed neighbours are only its nearest, and may leave out bonds that are over about a tenth longer. A charged defect's values depend on where its electrons go, and have the Fermi level tied to the valence band's top unless they name the conduction band. Where a strain splits either edge, dipoles and slopes take its mean, while the series takes the highest valence state and the lowest conduction one. Under biaxial strain the crystal is a film on the named plane with a free face, and under uniaxial stress a bar along the named direction with free sides, both by linear elasticity. The values hold only for the printed form and its copies under the host's symmetry. Any form on an unlike site or along an unlike bond wasn't strained, though it can lie close in energy and have slopes of the other sign.", "notes": ["At the charge -2: In the search this pair lay above its separated parts at every Fermi level, so it isn't bound, and would last only while they can't move.", "All the methods share a supercell and k-point that needn't have the host's symmetry. Where an unpaired electron has nearly equal orbitals to choose from, that can pick one or turn the dipole."], "host_crystal": {"space_group": "Cmc2_1", "a_b_c_Å": {"HSE06": [8.887, 5.506, 4.857], "DD-r²SCAN": [8.832, 5.474, 4.829], "r²SCAN": [8.885, 5.501, 4.856]}, "volume_per_atom_Å3": {"HSE06": 11.88, "DD-r²SCAN": 11.67, "r²SCAN": 11.87}, "bulk_modulus_GPa": {"HSE06": 143, "DD-r²SCAN": 147, "r²SCAN": 134}, "elastic_constants_in_HSE06_GPa": {"C11": 337, "C12": 91, "C13": 59, "C22": 260, "C23": 39, "C33": 337, "C44": 143, "C55": 64, "C66": 80}, "band_gap_eV": {"HSE06": 6.59, "DD-r²SCAN": 8.2, "r²SCAN": 5.63}, "gap_under_pressure_meV_per_GPa": {"HSE06": 57.8, "DD-r²SCAN": 63.2, "r²SCAN": 66.4}, "dipole_to_add_per_unit_charge_for_the_conduction_band_in_HSE06_eV": [11.1, 5.8, 9.1, 0.0, 0.0, 0.0]}, "states": [{"charge": 1, "net_spin_μB": 1, "structure_in_HSE06": {"point_group_within_0.04_Å": "1", "in_words": "One P has 1 O at 1.55 Å, 2 N at 1.63 to 1.64 Å and 1 C at 1.73 Å, and lies on a site of Si, which in the perfect crystal has 4 neighbours at a mean 1.70 Å. One C has 1 P at 1.73 Å and 2 Si at 1.84 to 1.85 Å, and lies on a site of N, which in the perfect crystal has 3 neighbours at a mean 1.72 Å. The largest moments, in μB, are 0.61 on C.", "nearest_atoms_Å": ["P 0.45 -0.64 0.38", "C -0.44 0.64 -0.38", "O 1.95 -0.32 0.14", "N 0.07 -0.74 1.97", "N 0.09 -2.05 -0.37", "Si -0.86 0.52 -2.16", "Si -0.88 2.26 0.39"]}, "Bader_charges_and_volumes_in_HSE06": "P +3.57 e and 3.7 Å³; C -2.14 e and 17.9 Å³; the perfect host's N -2.39 e and 17.4 Å³; the perfect host's O -1.69 e and 17.7 Å³; the perfect host's Si +3.24 e and 3.0 Å³", "elastic_dipole_eV": {"HSE06": [-5.5, -0.6, -0.8, 0.1, 0.9, -0.7], "DD-r²SCAN": [-6.1, -0.8, -0.9, 0.0, 1.0, -0.7], "r²SCAN": [-5.7, -1.2, -1.0, 0.1, 0.9, -0.7]}, "relaxation_volume_Å3": {"HSE06": -2.1, "DD-r²SCAN": -2.4, "r²SCAN": -2.8}, "relaxation_volume_with_the_Fermi_level_at_the_conduction_band_Å3": {"HSE06": 7.2, "DD-r²SCAN": 7.8, "r²SCAN": 7.9}, "slopes_of_the_formation_energy": {"meV_per_%_of_biaxial_strain": {"(0 0 1)": {"HSE06": 58, "DD-r²SCAN": 67, "r²SCAN": 67}}, "meV_per_%_of_strain_under_uniaxial_stress": {"[1 0 0]": {"HSE06": 52, "DD-r²SCAN": 57, "r²SCAN": 52}}}}, {"charge": 0, "net_spin_μB": 0, "structure_in_HSE06": {"point_group_within_0.1_Å": "1", "in_words": "One P has 1 O at 1.59 Å, 1 C at 1.65 Å and 2 N at 1.67 to 1.68 Å, and lies on a site of Si, which in the perfect crystal has 4 neighbours at a mean 1.70 Å. One C has 1 P at 1.65 Å and 2 Si at 1.78 Å, and lies on a site of N, which in the perfect crystal has 3 neighbours at a mean 1.72 Å.", "nearest_atoms_Å": ["P -0.14 -0.05 -0.81", "C 0.15 0.06 0.81", "O -1.66 -0.32 -1.20", "N 0.69 -1.28 -1.57", "N 0.23 1.38 -1.58", "Si -0.19 1.61 1.61", "Si 1.15 -1.18 1.61"]}, "Bader_charges_and_volumes_in_HSE06": "P +3.52 e and 3.9 Å³; C -2.74 e and 19.9 Å³", "elastic_dipole_eV": {"HSE06": [-2.9, -0.6, 0.4, -0.3, 1.3, -1.9], "DD-r²SCAN": [-3.0, -0.5, 0.5, -0.3, 1.4, -2.1], "r²SCAN": [-2.7, -0.3, 0.6, -0.3, 1.3, -2.0]}, "relaxation_volume_Å3": {"HSE06": -1.0, "DD-r²SCAN": -0.9, "r²SCAN": -0.8}, "slopes_of_the_formation_energy": {"meV_per_%_of_biaxial_strain": {"(0 0 1)": {"HSE06": 36, "DD-r²SCAN": 36, "r²SCAN": 31}}, "meV_per_%_of_strain_under_uniaxial_stress": {"[1 0 0]": {"HSE06": 27, "DD-r²SCAN": 29, "r²SCAN": 26}}}}, {"charge": -2, "net_spin_μB": 0, "structure_in_HSE06": {"point_group_within_0.1_Å": "1", "in_words": "One P lies between the sites, with 1 O at 1.63 Å, 1 C at 1.75 Å and 1 N at 1.82 Å. One C has 1 P at 1.75 Å and 2 Si at 1.76 Å, and lies 0.31 Å from a site of N, which in the perfect crystal has 3 neighbours at a mean 1.72 Å. A site of Si, which in the perfect crystal has 4 neighbours at a mean 1.70 Å, is empty, with 1 O at 1.68 Å, 1 C at 1.69 Å and 2 N at 1.72 to 1.85 Å from its middle. The host's other largest moves are O by 0.33 Å.", "nearest_atoms_Å": ["P 0.44 0.65 -0.28", "C -0.29 -0.31 0.98", "O 1.46 -0.29 -1.14", "N -0.93 1.00 -1.42", "Si -0.11 -1.94 1.61", "Si -1.44 0.78 1.74", "N -0.58 -1.95 -1.51"]}, "Bader_charges_and_volumes_in_HSE06": "P +2.01 e and 13.3 Å³; C -2.68 e and 19.4 Å³", "elastic_dipole_eV": {"HSE06": [13.0, 14.8, 9.6, 6.1, -2.9, -2.1], "DD-r²SCAN": [14.0, 15.7, 9.9, 6.4, -3.1, -2.4], "r²SCAN": [13.8, 16.2, 10.4, 6.0, -2.8, -2.3]}, "relaxation_volume_Å3": {"HSE06": 14.1, "DD-r²SCAN": 14.6, "r²SCAN": 16.5}, "relaxation_volume_with_the_Fermi_level_at_the_conduction_band_Å3": {"HSE06": -4.4, "DD-r²SCAN": -5.6, "r²SCAN": -4.8}, "slopes_of_the_formation_energy": {"meV_per_%_of_biaxial_strain": {"(0 0 1)": {"HSE06": -251, "DD-r²SCAN": -270, "r²SCAN": -275}}, "meV_per_%_of_strain_under_uniaxial_stress": {"[1 0 0]": {"HSE06": -69, "DD-r²SCAN": -76, "r²SCAN": -76}}}}], "levels": [{"transition": "(+1/0)", "notes": ["These charges' lowest forms are different centres, on unlike sites, along unlike axes or with their parts exchanged. So this level and its shifts hold only if the defect can move from one to the other."], "above_the_valence_band_eV": {"HSE06": 1.4, "DD-r²SCAN": 2.37, "r²SCAN": 0.83}, "growth_of_its_distance_from_the_valence_band_meV_per_GPa": {"HSE06": 7, "DD-r²SCAN": 9, "r²SCAN": 12}, "growth_of_its_distance_from_the_conduction_band_meV_per_GPa": {"HSE06": 51, "DD-r²SCAN": 54, "r²SCAN": 54}}, {"transition": "(0/-2)", "above_the_valence_band_eV": {"HSE06": 5.63, "DD-r²SCAN": 6.68, "r²SCAN": 4.93}, "growth_of_its_distance_from_the_valence_band_meV_per_GPa": {"HSE06": 47, "DD-r²SCAN": 48, "r²SCAN": 54}, "growth_of_its_distance_from_the_conduction_band_meV_per_GPa": {"HSE06": 11, "DD-r²SCAN": 15, "r²SCAN": 13}}], "agreement_of_the_methods": "Each of the defect's volumes and slopes has 3 methods. Of the 15 that aren't close to zero, they agree on every sign, and their range is a median 13% of the largest size. They agree on the order of the charges' volumes.", "series_in_HSE06": {"hydrostatic_pressure": {"volume_change_%": [-1.5, 0.0, 1.5], "pressure_GPa": [2.08, 0.0, -2.21], "band_gap_eV": [6.716, 6.587, 6.467], "charge_+1": {"change_in_formation_energy_meV": [-34, 0, 22], "the_same_at_the_conduction_band_meV": [95, 0, -98], "mean_distance_from_P_to_its_1_nearest_O_Å": [1.55, 1.552, 1.554], "mean_distance_from_C_to_its_1_nearest_P_Å": [1.727, 1.733, 1.739]}, "charge_0": {"change_in_formation_energy_meV": [-12, 0, 11], "mean_distance_from_P_to_its_1_nearest_O_Å": [1.588, 1.591, 1.594], "mean_distance_from_C_to_its_1_nearest_P_Å": [1.646, 1.65, 1.654]}, "charge_-2": {"change_in_formation_energy_meV": [195, 0, -185], "mean_distance_from_P_to_its_1_nearest_O_Å": [1.63, 1.633, 1.636], "mean_distance_from_C_to_its_1_nearest_P_Å": [1.743, 1.746, 1.75]}, "(+1/0)_between_different_centres_above_the_valence_band_eV": [1.423, 1.401, 1.39], "(0/-2)_above_the_valence_band_eV": [5.736, 5.633, 5.536]}, "biaxial_strain_on_(0 0 1)": {"strain_%": [-2.0, -1.0, 0.0, 1.0, 2.0], "stress_GPa": [-6.86, -3.59, 0.0, 3.87, 7.85], "volume_change_per_unit_strain": 1.71, "band_gap_eV": [6.892, 6.735, 6.587, 6.447, 6.306], "rise_of_the_valence_top_beyond_its_mean_slope_meV": [-27, -7, 0, -6, -22], "charge_+1": {"change_in_formation_energy_meV": [-164, -70, 0, 46, 72], "the_same_at_the_conduction_band_meV": [140, 77, 0, -94, -209], "mean_distance_from_P_to_its_1_nearest_O_Å": [1.545, 1.548, 1.552, 1.557, 1.563], "mean_distance_from_C_to_its_1_nearest_P_Å": [1.722, 1.726, 1.733, 1.741, 1.752]}, "charge_0": {"change_in_formation_energy_meV": [-67, -34, 0, 32, 59], "mean_distance_from_P_to_its_1_nearest_O_Å": [1.581, 1.585, 1.591, 1.598, 1.606], "mean_distance_from_C_to_its_1_nearest_P_Å": [1.648, 1.648, 1.65, 1.652, 1.654]}, "charge_-2": {"change_in_formation_energy_meV": [550, 263, 0, -248, -498], "mean_distance_from_P_to_its_1_nearest_O_Å": [1.618, 1.625, 1.633, 1.641, 1.649], "mean_distance_from_C_to_its_1_nearest_P_Å": [1.738, 1.742, 1.746, 1.75, 1.754]}, "(+1/0)_between_different_centres_above_the_valence_band_eV": [1.499, 1.438, 1.401, 1.387, 1.388], "(0/-2)_above_the_valence_band_eV": [5.942, 5.782, 5.633, 5.493, 5.355]}, "uniaxial_stress_along_[1 0 0]": {"strain_%": [-1.0, 0.0, 1.0], "stress_GPa": [-2.97, 0.0, 3.0], "volume_change_per_unit_strain": 0.53, "band_gap_eV": [6.659, 6.587, 6.501], "charge_+1": {"change_in_formation_energy_meV": [-53, 0, 51], "the_same_at_the_conduction_band_meV": [19, 0, -36], "mean_distance_from_P_to_its_1_nearest_O_Å": [1.549, 1.552, 1.555], "mean_distance_from_C_to_its_1_nearest_P_Å": [1.731, 1.733, 1.735]}, "charge_0": {"change_in_formation_energy_meV": [-27, 0, 26], "mean_distance_from_P_to_its_1_nearest_O_Å": [1.586, 1.591, 1.596], "mean_distance_from_C_to_its_1_nearest_P_Å": [1.649, 1.65, 1.65]}, "charge_-2": {"change_in_formation_energy_meV": [65, 0, -75], "mean_distance_from_P_to_its_1_nearest_O_Å": [1.628, 1.633, 1.638], "mean_distance_from_C_to_its_1_nearest_P_Å": [1.745, 1.746, 1.747]}, "(+1/0)_between_different_centres_above_the_valence_band_eV": [1.427, 1.401, 1.377], "(0/-2)_above_the_valence_band_eV": [5.679, 5.633, 5.582]}}, "run_times": ["HSE06 relaxation and search for lower states of the perfect supercell, in the DFT code (160 atoms): 24 s on one H200.", "HSE06 relaxation and search for lower states, in the DFT code, 3 runs (160 atoms): 26 to 28 s each on one H100.", "HSE06 relaxations and searches for lower states under strain of the perfect supercell, in the DFT code, 3 runs (160 atoms): 44 to 80 s each on one H200.", "HSE06 relaxations and searches for lower states under strain, in the DFT code, 3 runs (160 atoms): 137 to 183 s each on one H100.", "DD-r²SCAN relaxation and search for lower states of the perfect supercell, in the DFT code (160 atoms): 47 s on one H200.", "DD-r²SCAN relaxation and search for lower states, in the DFT code, 3 runs (160 atoms): 35 to 36 s each on one H100.", "r²SCAN relaxation and search for lower states of the perfect supercell, in the DFT code (160 atoms): 101 s on 8 vCPUs (AMD EPYC).", "r²SCAN relaxation and search for lower states, in the DFT code, 3 runs (160 atoms): 165 to 182 s each on 8 vCPUs (AMD EPYC 9755)."]}